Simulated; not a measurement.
{"material": "F-43m BN(100) on Fd-3m CoAl₂O₄(100)", "family": "junctions of semiconductors and insulators", "design": {"substrate": "CoAl2O4", "film": "BN F-43m", "fit": 1}, "method": "One abrupt interface between two stoichiometric slabs in vacuum, at 0 K, with the film strained to the substrate. Indices are on the axes of each space group's standard setting. Each crystal was relaxed beforehand in r²SCAN+rVV10 in VASP. The learned potential PET-MAD ranked its faces and endings, and with D3 chose the arrangement, and but for magnetic metals and some other magnets set the film's thinning and inner displacements and each slab's far face, which DFT holds as they are. r²SCAN+rVV10 in our DFT code (PAW, 480 eV, dipole correction) relaxed up to 6 Å on each side of the interface, and the same atoms of each slab alone, for up to three pairs of endings. The values are those of the pair with the highest work of separation less the cost of its two cuts, which is the potential's less what the bare slabs gain in DFT. Band edges are those of the unstrained bulk crystals in HSE06, plus any spin–orbit shift from r²SCAN in VASP, lined up by the atoms' potentials in each slab's middle, and followed to the interface along any field there.", "check_against_measurements": {"summary": "The valence offsets were compared with published measurements on 103 pairs, whatever face was measured, and the conduction offsets on 40, many of them derived from measured gaps. They were 0.91 and 0.93 eV off (root mean square). Half of the valence offsets were within 0.38 eV, but 19 missed by over 1 eV, and the worst by 3.9 eV. Sorted afterwards, those with a face that is said to be made neutral by a partly filled plane, or with a warning of a field, did no better than predicting no change, and those with a gap of over 6 eV were about 1.2 eV off. The work and the dipole are unchecked. About a fifth of the library was added after this comparison: most of its magnets, ordered alloys and semimetals, every crystal of over 24 atoms, and those with Pr, Nd or a noble gas.", "properties": {"valence offset": {"bar": "missed, with a mean error in a change of 0.92 eV, against a bar of 0.35 and 1.76 for predicting no change", "least_change_taken_as_resolved": "0.95 eV"}, "conduction offset": {"bar": "missed, with a mean error in a change of 0.70 eV, against a bar of 0.35 and 1.42 for predicting no change", "least_change_taken_as_resolved": "0.95 eV"}}}, "known_limit": "Our DFT code often warns that a k-mesh, which is shifted off Γ, lacks the crystal's symmetry. For 107 bulk crystals with that warning, the HSE06 gaps were within 0.1 eV of VASP's. Its effect on the slabs is untested.", "warnings": ["HSE06 can miss a magnet's gap by over 1 eV. It makes those of iron(III)'s and chromium(III)'s oxides too wide, and those of manganese(II)'s compounds too narrow.", "Nothing tests how far the two crystals would react in time, or whether this interface could be grown. Other faces, endings or oxygen contents can give very different values."], "caution": "Some of these results are doubtful; see the notes after them.", "substrate": {"formula": "CoAl2O4", "space_group": "Fd-3m", "lattice_lengths_A": [8.068, 8.068, 8.068], "face": "(100)", "cells_in_the_ending": 1, "outer_planes_before_relaxing": "AlO₂, Co at 1.1 Å, Al₂O₄ at 2.1 Å (the cut goes through a plane of Al₂O₄, and leaves it partly filled, with AlO₂)", "on_the_relaxed_bare_face": "each element's outermost atom lies at a depth of 0.0 Å for O, 0.5 Å for Co and 0.6 Å for Al", "space_group_note": "The group is that without the spins. The cell was relaxed in a magnetic order of lower symmetry.", "hse06_gap_eV": 5.09, "r2scan_rvv10_gap_without_spin_orbit_coupling_eV": 2.26, "spin_orbit_coupling_included": false, "bare_ionisation_energy_eV": 8.24, "bare_electron_affinity_eV": 3.16}, "film": {"formula": "BN", "space_group": "F-43m", "lattice_lengths_A": [3.611, 3.611, 3.611], "face": "(100)", "cells_in_the_ending": 2, "outer_planes_before_relaxing": "N, B₂ at 0.9 Å, N₂ at 1.8 Å, B₂ at 2.7 Å", "on_the_relaxed_bare_face": "each element's outermost atom lies at a depth of 0.0 Å for N and 0.9 Å for B", "note": "The lattice lengths are the unstrained crystal's, and the bare levels the strained film's.", "hse06_gap_eV": 5.79, "r2scan_rvv10_gap_without_spin_orbit_coupling_eV": 4.96, "spin_orbit_coupling_included": false, "bare_ionisation_energy_eV": 10.17, "bare_electron_affinity_eV": 4.38}, "fit": "10 cells of BN(100) on 2 of CoAl₂O₄(100), with [02-1] along [001], in 65.1 Å² and 286 atoms; the film is strained by −0.1% and −0.1% in the plane and +0.1% along its normal", "values": {"valence_offset_eV": 0.47, "conduction_offset_eV": 1.17, "work_of_separation_J_per_m2": 4.27, "shortest_distance_across_A": 1.43, "interface_dipole_eV": 2.4, "alignment": "staggered (type II), with the lower conduction edge in CoAl₂O₄ and the higher valence edge in BN"}, "standard_errors": {}, "definitions": {"valence_offset_eV": "The film's valence edge less the substrate's.", "conduction_offset_eV": "The film's conduction edge less the substrate's.", "work_of_separation_J_per_m2": "The energy to part the interface into two relaxed slabs, with the film still strained.", "shortest_distance_across_A": "The shortest distance between an atom of the substrate and one of the film.", "interface_dipole_eV": "How far joining raises the film's levels against the substrate's, from where a common vacuum level puts them."}, "search": ["the learned potential PET-MAD, with D3's dispersion, relaxed 96 placings of 4 pairs of endings, and has a work of separation of 3.91 J/m² for this one", "CoAl₂O₄ ends, before relaxing and in one cell of its face, in AlO₂, Co at 1.1 Å, Al₂O₄ at 2.1 Å (the cut goes through a plane of Al₂O₄, and leaves it partly filled, with AlO₂)", "BN(100) is made neutral by a partly filled outer plane, and ends, before relaxing and in 2 cells of its face, in N, B₂ at 0.9 Å, N₂ at 1.8 Å, B₂ at 2.7 Å", "the potential has no spin, and was given Zn in place of Co"], "other_endings": ["in the same DFT with CoAl₂O₄ ending in another arrangement of the same planes, which ranks 0.39 J/m² behind: valence offset −0.23 eV, conduction offset +0.48 eV, dipole +1.71 eV and work of separation 3.82 J/m², with a bare ionisation energy of 8.24 eV for CoAl₂O₄ and B–O nearest across (its joined cell's furthest atom, of O, moved 3.01 Å; less sure, for states deep in a bare slab's gap, a rearranged joined cell, a rearranged bare slab and the start of a reaction or of mixing)", "in the same DFT with CoAl₂O₄ ending in another arrangement of the same planes and BN ending in B, N₂ at 0.9 Å, B₂ at 1.8 Å, N₂ at 2.7 Å, which ranks 1.00 J/m² behind: valence offset +0.84 eV, conduction offset +1.55 eV, dipole −1.09 eV and work of separation 3.16 J/m², with a bare ionisation energy of 8.24 eV for CoAl₂O₄, a bare ionisation energy of 6.30 eV for BN and B–O nearest across (its joined cell's furthest atom, of O, moved 2.93 Å; less sure, for states deep in a bare slab's gap, a rearranged joined cell, a rearranged bare slab and the start of a reaction or of mixing)"], "bonding": "shortest distance across 1.43 Å (B–O, the film's atom first); contacts within 1.17 times their covalent radii and 0.7 Å of both atoms' shortest: B–O 12.3 per nm² at 1.43–1.56 Å, N–Al 6.1 per nm² at 1.86–1.92 Å, N–Co 4.6 per nm² at 1.90–2.16 Å, B–Al 3.1 per nm² at 2.11–2.17 Å", "magnetism": ["bulk CoAl₂O₄ is antiferromagnetic, with 2.6 µB on Co, which came lowest from 2 collinear starts in VASP's r²SCAN before it was relaxed, by 16 meV for each magnetic atom; longer and non-collinear orders weren't tried, and the real crystal's may differ", "in our DFT code's spheres, which differ from VASP's, its magnetic atoms nearest the interface have 2.3 to 2.4 µB on Co, against 2.2 to 2.4 µB on Co at the bare face; inside the slab they have 2.4 µB on Co", "CoAl₂O₄'s cells are counted as magnetic ones, and its slab's moments needn't cancel", "with spins started as in the bulk, the joined cell has 6.0 µB, and its parts 6.0"], "moments_of_the_structures_atoms_bohr_magnetons": [0.11, 0.0, 0.01, 2.35, -0.05, -0.06, -0.0, -0.0, 0.05, 0.07, -2.4, 0.06, 0.05, 0.0, 0.0, -0.06, -0.06, 2.42, -0.06, -0.06, 0.0, 0.0, 0.06, 0.06, -2.42, 0.06, 0.06, -0.0, 0.0, -0.06, -0.06, 2.42, -0.06, -0.06, -0.0, -0.0, 0.06, 0.06, -2.42, 0.05, 0.06, -0.0, -0.0, -0.06, -0.06, 2.42, -0.06, -0.07, -0.0, 0.0, 0.06, 0.05, -2.34, 0.05, 0.04, 0.0, 0.0, -0.06, -0.06, 2.43, 0.01, -0.0, 0.05, 0.11, 0.0, 0.01, 2.35, -0.05, -0.06, -0.0, -0.0, 0.05, 0.07, -2.4, 0.06, 0.05, 0.0, 0.0, -0.06, -0.06, 2.42, -0.06, -0.06, 0.0, 0.0, 0.06, 0.06, -2.42, 0.06, 0.06, 0.0, 0.0, -0.06, -0.06, 2.42, -0.06, -0.06, -0.0, 0.0, 0.06, 0.06, -2.43, 0.06, 0.06, 0.0, 0.0, -0.05, -0.06, 2.38, -0.06, -0.06, 0.0, -0.0, 0.05, 0.07, -2.42, 0.06, 0.03, -0.0, -0.0, -0.03, -0.06, 2.3, 0.03, -0.0, 0.03, -0.0, -0.0, 0.0, -0.0, 0.0, -0.0, 0.0, 0.0, 0.0, -0.0, 0.0, 0.0, 0.0, 0.0, 0.0, 0.0, 0.0, 0.0, -0.0, 0.0, 0.0, 0.0, -0.0, 0.0, 0.0, 0.0, 0.0, 0.01, 0.0, -0.0, -0.0, 0.06, -0.0, 0.0, 0.0, 0.0, -0.0, -0.0, 0.0, -0.0, 0.0, 0.0, 0.0, 0.0, 0.0, -0.0, 0.0, 0.0, 0.0, 0.0, -0.0, 0.0, 0.0, 0.0, 0.0, 0.0, 0.0, 0.0, -0.0, 0.01, 0.01, -0.0, 0.0, 0.14, 0.0, -0.0, 0.0, 0.0, -0.0, 0.0, -0.0, 0.0, -0.0, 0.0, 0.0, 0.0, 0.0, 0.0, 0.0, 0.0, 0.0, 0.0, 0.0, 0.0, 0.0, 0.0, 0.0, 0.0, 0.0, 0.0, 0.0, 0.0, 0.0, 0.0, -0.0, 0.01, 0.0, -0.0, -0.0, 0.0, 0.0, -0.0, 0.0, -0.0, 0.0, 0.0, -0.0, 0.0, 0.0, 0.0, -0.0, 0.0, 0.0, 0.0, 0.0, 0.0, 0.0, -0.0, 0.0, 0.0, 0.0, 0.0, 0.0, 0.0, 0.0, 0.0, -0.0, 0.05, -0.0, 0.0, 0.0, 0.0, -0.0, 0.0, 0.0, 0.0, -0.0, -0.0, 0.0, 0.0, 0.0, 0.0, 0.0, 0.0, 0.0, 0.0, 0.0, 0.0, 0.0, 0.0, 0.0, 0.0, 0.0, 0.0, 0.0, 0.0, 0.0, -0.0, 0.0, -0.0], "structure": {"cell_A": [[5.705, 5.705, 0.0], [-5.705, 5.705, 0.0], [0.0, 0.0, 48.0]], "symbols": "O Al O Co O O Al Al O O Co O O Al Al O O Co O O Al Al O O Co O O Al Al O O Co O O Al Al O O Co O O Al Al O O Co O O Al Al O O Co O O Al Al O O Co O Al O O Al O Co O O Al Al O O Co O O Al Al O O Co O O Al Al O O Co O O Al Al O O Co O O Al Al O O Co O O Al Al O O Co O O Al Al O O Co O O Al Al O O Co O Al O N B B N N B B N N B B N N B B N N B B N N B B N N B B N N B B N N B B N N B B N N B B N N B B N N B B N N B B N N B B N N B B N N B B N N B B N N B B N N B B N N B B N N B B N N B B N N B B N N B B N N B B N N B B N N B B N N B B N N B B N N B B N N B B N N B B N N B B N N B B N N B B N N B B N N B B N N B B N N B B N", "substrate_atoms": 126, "positions_from_the_learned_potential_A": [[1.22, 5.29, 7.26], [-0.11, 4.46, 7.84], [-1.5, 9.21, 7.75], [2.37, 5.66, 8.65], [0.08, 9.89, 9.61], [-0.05, 7.42, 9.56], [1.32, 2.84, 9.9], [-1.51, 8.58, 9.47], [-2.95, 7.28, 9.68], [2.74, 4.11, 9.84], [-0.01, 5.85, 10.68], [-1.62, 8.55, 11.54], [1.58, 2.82, 11.69], [2.86, 4.28, 11.7], [-2.84, 7.12, 11.7], [1.58, 5.72, 11.81], [4.12, 5.71, 11.8], [-0.08, 2.85, 12.72], [-2.85, 6.97, 13.6], [2.85, 4.44, 13.6], [4.28, 5.7, 13.71], [1.43, 5.7, 13.71], [0.0, 4.44, 13.83], [0.0, 1.26, 13.83], [2.85, 2.85, 14.72], [1.26, 5.7, 15.62], [4.44, 5.7, 15.62], [-0.0, 1.43, 15.73], [-0.0, 4.28, 15.73], [-1.26, 8.56, 15.85], [1.26, 2.85, 15.85], [2.85, 5.7, 16.74], [-0.0, 9.82, 17.63], [-0.0, 7.29, 17.63], [1.43, 2.85, 17.75], [-1.43, 8.56, 17.75], [-2.85, 7.29, 17.86], [2.85, 4.12, 17.86], [-0.0, 5.7, 18.76], [-1.59, 8.56, 19.65], [1.59, 2.85, 19.65], [2.85, 4.28, 19.76], [-2.85, 7.13, 19.76], [1.59, 5.7, 19.88], [4.12, 5.7, 19.88], [-0.0, 2.92, 20.72], [-2.85, 6.93, 21.65], [2.85, 4.51, 21.68], [4.27, 5.75, 21.77], [1.4, 5.8, 21.82], [0.06, 4.43, 21.95], [0.03, 1.29, 21.8], [-2.74, 8.55, 22.53], [1.26, 5.75, 23.82], [4.48, 5.77, 23.72], [0.15, 1.43, 23.6], [0.14, 4.29, 23.79], [-1.4, 8.6, 24.02], [1.5, 2.9, 23.91], [2.9, 6.07, 25.0], [-2.97, 7.67, 26.37], [2.91, 3.19, 25.15], [1.64, 5.46, 26.48], [-4.49, 5.29, 7.26], [-0.11, 10.17, 7.84], [-1.5, 3.5, 7.75], [-3.34, 5.66, 8.65], [0.08, 4.18, 9.61], [-0.05, 1.71, 9.56], [1.32, 8.54, 9.9], [-1.51, 2.88, 9.47], [2.76, 7.28, 9.68], [-2.97, 4.11, 9.84], [-0.01, 0.15, 10.68], [-1.62, 2.84, 11.54], [1.58, 8.52, 11.69], [-2.85, 4.28, 11.7], [2.87, 7.12, 11.7], [-4.12, 5.72, 11.81], [-1.59, 5.71, 11.8], [-0.08, 8.56, 12.72], [2.85, 6.97, 13.6], [-2.85, 4.44, 13.6], [-1.43, 5.7, 13.71], [-4.28, 5.7, 13.71], [0.0, 10.15, 13.83], [0.0, 6.97, 13.83], [-2.85, 2.85, 14.72], [-4.44, 5.7, 15.62], [-1.26, 5.7, 15.62], [-0.0, 7.13, 15.73], [-0.0, 9.98, 15.73], [-1.26, 2.85, 15.85], [1.26, 8.56, 15.85], [-2.85, 5.7, 16.74], [-0.0, 4.12, 17.63], [-0.0, 1.59, 17.63], [1.43, 8.56, 17.75], [-1.43, 2.85, 17.75], [2.85, 7.29, 17.86], [-2.85, 4.12, 17.86], [0.0, 0.0, 18.76], [-1.59, 2.85, 19.65], [1.59, 8.56, 19.65], [-2.85, 4.28, 19.76], [2.85, 7.13, 19.76], [-4.12, 5.7, 19.88], [-1.59, 5.7, 19.88], [0.01, 8.5, 20.75], [2.85, 7.02, 21.72], [-2.84, 4.4, 21.7], [-1.4, 5.7, 21.82], [-4.27, 5.65, 21.72], [-0.05, 10.13, 21.87], [-0.04, 6.95, 21.86], [2.65, 8.56, 22.9], [-4.44, 5.7, 23.59], [-1.3, 5.64, 23.76], [-0.12, 7.1, 24.37], [-0.03, 9.95, 23.73], [-1.06, 2.81, 23.95], [1.05, 8.54, 24.0], [-2.9, 5.64, 24.89], [-0.67, 0.92, 26.4], [-1.23, 2.7, 25.7], [-1.74, 4.31, 26.44], [0.49, 8.87, 40.74], [0.94, 9.76, 39.79], [-2.23, 3.42, 39.79], [-3.5, 3.74, 38.96], [1.06, 7.16, 38.96], [3.9, 7.17, 38.04], [1.65, 8.29, 38.04], [0.49, 8.87, 37.15], [2.77, 7.73, 37.14], [1.06, 10.02, 36.24], [-2.36, 3.17, 36.24], [-3.5, 3.74, 35.34], [1.06, 7.16, 35.34], [3.92, 7.16, 34.44], [1.63, 8.3, 34.44], [0.49, 8.88, 33.53], [2.78, 7.73, 33.53], [2.2, 6.59, 32.63], [-2.36, 3.17, 32.63], [-3.5, 3.74, 31.73], [1.06, 7.16, 31.73], [3.92, 7.16, 30.82], [1.63, 8.3, 30.82], [0.49, 8.88, 29.92], [2.78, 7.74, 29.95], [2.21, 6.6, 29.07], [-2.32, 3.17, 29.06], [-3.48, 3.71, 28.12], [1.1, 7.21, 28.09], [3.95, 7.08, 27.32], [1.96, 8.17, 27.32], [2.9, 7.68, 26.31], [-0.65, 0.88, 40.74], [-0.21, 1.77, 39.79], [-3.37, 6.84, 39.79], [1.06, 1.46, 38.96], [-0.08, 10.58, 38.96], [-2.95, 4.89, 38.04], [-5.19, 6.01, 38.04], [-0.65, 0.89, 37.15], [-4.07, 5.45, 37.14], [-0.08, 2.03, 36.24], [-3.5, 6.59, 36.24], [1.06, 1.46, 35.34], [-0.08, 10.59, 35.34], [-2.93, 4.88, 34.44], [-5.21, 6.02, 34.44], [-0.65, 0.89, 33.53], [-4.07, 5.45, 33.53], [1.06, 10.02, 32.63], [-3.5, 6.59, 32.63], [1.06, 1.46, 31.73], [-0.08, 10.59, 31.73], [-2.93, 4.88, 30.82], [-5.21, 6.02, 30.82], [-0.63, 0.88, 29.94], [-4.07, 5.45, 29.89], [1.06, 9.99, 29.0], [-3.49, 6.6, 28.98], [1.06, 1.44, 28.1], [-0.1, 10.56, 28.07], [-2.96, 4.85, 27.2], [-5.16, 5.98, 27.1], [-4.08, 5.28, 26.33], [-2.93, 7.73, 40.74], [-2.49, 8.62, 39.79], [0.05, 7.98, 39.79], [-1.22, 8.3, 38.96], [-2.36, 6.02, 38.96], [0.47, 6.03, 38.04], [-1.77, 7.15, 38.04], [-2.93, 7.73, 37.15], [-0.65, 6.59, 37.14], [-2.36, 8.88, 36.24], [-0.08, 7.73, 36.24], [-1.22, 8.3, 35.34], [-2.36, 6.02, 35.34], [0.49, 6.02, 34.44], [-1.79, 7.16, 34.44], [-2.93, 7.73, 33.53], [-0.65, 6.59, 33.53], [-1.22, 5.45, 32.63], [-0.08, 7.73, 32.63], [-1.22, 8.3, 31.73], [-2.36, 6.02, 31.73], [0.49, 6.02, 30.82], [-1.79, 7.16, 30.82], [-2.93, 7.73, 29.92], [-0.64, 6.62, 29.91], [-1.21, 5.5, 29.01], [-0.06, 7.77, 28.99], [-1.23, 8.33, 28.07], [-2.33, 6.03, 28.09], [0.49, 6.1, 27.11], [-1.72, 7.15, 27.1], [-0.54, 6.75, 26.21], [1.64, 5.45, 40.74], [2.08, 6.34, 39.79], [4.61, 5.7, 39.79], [3.35, 6.02, 38.96], [2.2, 3.74, 38.96], [-0.67, 9.45, 38.04], [2.79, 4.87, 38.04], [1.63, 5.45, 37.15], [3.92, 4.31, 37.14], [2.2, 6.59, 36.24], [4.49, 5.45, 36.24], [3.35, 6.02, 35.34], [2.2, 3.74, 35.34], [-0.65, 9.45, 34.44], [2.78, 4.88, 34.44], [1.63, 5.45, 33.53], [3.92, 4.31, 33.53], [-2.36, 8.88, 32.63], [4.49, 5.45, 32.63], [3.35, 6.02, 31.73], [2.2, 3.74, 31.73], [-0.65, 9.45, 30.82], [2.78, 4.88, 30.82], [1.63, 5.47, 29.94], [3.91, 4.3, 29.93], [-2.4, 8.87, 29.03], [4.49, 5.44, 29.06], [3.35, 6.01, 28.2], [2.17, 3.72, 28.15], [-0.97, 9.61, 27.31], [2.7, 4.9, 27.27], [3.77, 4.36, 26.3], [-1.79, 4.31, 40.74], [-1.35, 5.19, 39.79], [1.19, 4.56, 39.79], [-0.08, 4.88, 38.96], [-1.22, 2.6, 38.96], [1.62, 2.61, 38.04], [-0.63, 3.73, 38.04], [-1.79, 4.31, 37.15], [0.49, 3.17, 37.14], [-1.22, 5.45, 36.24], [1.06, 4.31, 36.24], [-0.08, 4.88, 35.34], [-1.22, 2.6, 35.34], [1.63, 2.6, 34.44], [-0.65, 3.74, 34.44], [-1.79, 4.31, 33.53], [0.49, 3.17, 33.53], [-0.08, 2.03, 32.63], [1.06, 4.31, 32.63], [-0.08, 4.88, 31.73], [-1.22, 2.6, 31.73], [1.63, 2.6, 30.82], [-0.65, 3.74, 30.82], [-1.78, 4.34, 29.92], [0.5, 3.17, 29.94], [-0.05, 2.02, 29.03], [1.05, 4.33, 29.05], [-0.06, 4.96, 28.15], [-1.19, 2.59, 28.18], [1.51, 2.6, 27.19], [-0.54, 3.86, 27.28], [0.44, 3.23, 26.33]], "relaxed_positions_A": [[1.22, 5.29, 7.26], [-0.11, 4.46, 7.84], [-1.5, 9.21, 7.75], [2.37, 5.66, 8.65], [0.08, 9.89, 9.61], [-0.05, 7.42, 9.56], [1.32, 2.84, 9.9], [-1.51, 8.58, 9.47], [-2.95, 7.28, 9.68], [2.74, 4.11, 9.84], [-0.01, 5.85, 10.68], [-1.62, 8.55, 11.54], [1.58, 2.82, 11.69], [2.86, 4.28, 11.7], [-2.84, 7.12, 11.7], [1.58, 5.72, 11.81], [4.12, 5.71, 11.8], [-0.08, 2.85, 12.72], [-2.85, 6.97, 13.6], [2.85, 4.44, 13.6], [4.28, 5.7, 13.71], [1.43, 5.7, 13.71], [0.0, 4.44, 13.83], [0.0, 1.26, 13.83], [2.85, 2.85, 14.72], [1.26, 5.7, 15.62], [4.44, 5.7, 15.62], [0.0, 1.43, 15.73], [0.0, 4.28, 15.73], [-1.26, 8.56, 15.85], [1.26, 2.85, 15.85], [2.85, 5.7, 16.74], [0.0, 9.82, 17.63], [0.0, 7.29, 17.63], [1.43, 2.85, 17.75], [-1.43, 8.56, 17.75], [-2.85, 7.29, 17.86], [2.85, 4.12, 17.86], [0.0, 5.7, 18.76], [-1.59, 8.56, 19.65], [1.59, 2.85, 19.65], [2.85, 4.28, 19.76], [-2.85, 7.13, 19.76], [1.59, 5.7, 19.88], [4.12, 5.7, 19.88], [-0.0, 2.92, 20.75], [-2.85, 6.92, 21.65], [2.84, 4.51, 21.68], [4.26, 5.75, 21.78], [1.4, 5.8, 21.85], [0.06, 4.43, 21.97], [0.03, 1.28, 21.83], [-2.76, 8.55, 22.55], [1.28, 5.76, 23.84], [4.48, 5.77, 23.72], [0.14, 1.43, 23.63], [0.14, 4.31, 23.84], [-1.45, 8.65, 24.03], [1.46, 2.89, 23.93], [2.95, 6.08, 25.1], [-3.11, 7.78, 26.41], [2.87, 3.22, 25.14], [1.51, 5.57, 26.49], [-4.49, 5.29, 7.26], [-0.11, 10.17, 7.84], [-1.5, 3.5, 7.75], [-3.34, 5.66, 8.65], [0.08, 4.18, 9.61], [-0.05, 1.71, 9.56], [1.32, 8.54, 9.9], [-1.51, 2.88, 9.47], [2.76, 7.28, 9.68], [-2.97, 4.11, 9.84], [-0.01, 0.15, 10.68], [-1.62, 2.84, 11.54], [1.58, 8.52, 11.69], [-2.85, 4.28, 11.7], [2.87, 7.12, 11.7], [-4.12, 5.72, 11.81], [-1.59, 5.71, 11.8], [-0.08, 8.56, 12.72], [2.85, 6.97, 13.6], [-2.85, 4.44, 13.6], [-1.43, 5.7, 13.71], [-4.28, 5.7, 13.71], [0.0, 10.15, 13.83], [0.0, 6.97, 13.83], [-2.85, 2.85, 14.72], [-4.44, 5.7, 15.62], [-1.26, 5.7, 15.62], [0.0, 7.13, 15.73], [0.0, 9.98, 15.73], [-1.26, 2.85, 15.85], [1.26, 8.56, 15.85], [-2.85, 5.7, 16.74], [0.0, 4.12, 17.63], [0.0, 1.59, 17.63], [1.43, 8.56, 17.75], [-1.43, 2.85, 17.75], [2.85, 7.29, 17.86], [-2.85, 4.12, 17.86], [0.0, 0.0, 18.76], [-1.59, 2.85, 19.65], [1.59, 8.56, 19.65], [-2.85, 4.28, 19.76], [2.85, 7.13, 19.76], [-4.12, 5.7, 19.88], [-1.59, 5.7, 19.88], [0.0, 8.5, 20.79], [2.85, 7.02, 21.71], [-2.84, 4.39, 21.7], [-1.4, 5.69, 21.84], [-4.27, 5.65, 21.74], [-0.05, 10.15, 21.86], [-0.04, 6.93, 21.85], [2.67, 8.55, 22.96], [-4.44, 5.69, 23.6], [-1.28, 5.65, 23.76], [-0.14, 7.1, 24.4], [-0.05, 9.95, 23.71], [-1.09, 2.82, 23.93], [1.01, 8.54, 23.99], [-2.96, 5.55, 24.91], [-0.82, 1.01, 26.4], [-1.36, 2.76, 25.68], [-1.88, 4.4, 26.42], [0.36, 8.97, 40.76], [0.8, 9.86, 39.8], [-2.37, 3.52, 39.8], [-3.63, 3.84, 38.98], [0.93, 7.26, 38.98], [3.76, 7.27, 38.05], [1.52, 8.4, 38.05], [0.36, 8.98, 37.17], [2.64, 7.84, 37.16], [0.93, 10.12, 36.26], [-2.49, 3.27, 36.26], [-3.63, 3.84, 35.36], [0.93, 7.27, 35.36], [3.78, 7.27, 34.46], [1.5, 8.41, 34.46], [0.36, 8.98, 33.55], [2.64, 7.84, 33.55], [2.07, 6.7, 32.65], [-2.49, 3.27, 32.65], [-3.63, 3.84, 31.75], [0.93, 7.27, 31.75], [3.78, 7.27, 30.84], [1.5, 8.41, 30.84], [0.36, 8.98, 29.93], [2.64, 7.84, 29.96], [2.08, 6.69, 29.08], [-2.46, 3.27, 29.07], [-3.61, 3.8, 28.12], [0.96, 7.31, 28.12], [3.8, 7.18, 27.34], [1.81, 8.26, 27.33], [2.76, 7.76, 26.34], [-0.78, 0.99, 40.76], [-0.34, 1.87, 39.8], [-3.51, 6.95, 39.8], [0.93, 1.56, 38.98], [-0.21, 10.69, 38.98], [-3.08, 4.99, 38.05], [-5.33, 6.11, 38.05], [-0.78, 0.99, 37.17], [-4.2, 5.55, 37.16], [-0.21, 2.13, 36.26], [-3.63, 6.7, 36.26], [0.93, 1.56, 35.36], [-0.21, 10.69, 35.36], [-3.06, 4.98, 34.46], [-5.34, 6.12, 34.46], [-0.78, 0.99, 33.55], [-4.2, 5.55, 33.55], [0.93, 10.12, 32.65], [-3.63, 6.7, 32.65], [0.93, 1.56, 31.75], [-0.21, 10.69, 31.75], [-3.06, 4.98, 30.84], [-5.34, 6.12, 30.84], [-0.78, 0.98, 29.95], [-4.21, 5.54, 29.91], [0.92, 10.09, 29.01], [-3.63, 6.69, 28.99], [0.91, 1.54, 28.11], [-0.24, 10.67, 28.08], [-3.09, 4.96, 27.21], [-5.31, 6.09, 27.12], [-4.21, 5.43, 26.33], [-3.06, 7.83, 40.76], [-2.62, 8.72, 39.8], [-0.08, 8.09, 39.8], [-1.35, 8.41, 38.98], [-2.49, 6.12, 38.98], [0.34, 6.13, 38.05], [-1.9, 7.26, 38.05], [-3.06, 7.84, 37.17], [-0.78, 6.69, 37.16], [-2.49, 8.98, 36.26], [-0.21, 7.84, 36.26], [-1.35, 8.41, 35.36], [-2.49, 6.12, 35.36], [0.36, 6.12, 34.46], [-1.92, 7.27, 34.46], [-3.06, 7.84, 33.55], [-0.78, 6.7, 33.55], [-1.35, 5.55, 32.65], [-0.21, 7.84, 32.65], [-1.35, 8.41, 31.75], [-2.49, 6.12, 31.75], [0.36, 6.12, 30.84], [-1.92, 7.27, 30.84], [-3.07, 7.83, 29.93], [-0.78, 6.72, 29.93], [-1.35, 5.58, 29.03], [-0.2, 7.87, 29.01], [-1.36, 8.44, 28.09], [-2.47, 6.12, 28.1], [0.37, 6.2, 27.14], [-1.85, 7.26, 27.13], [-0.67, 6.86, 26.24], [1.5, 5.55, 40.76], [1.94, 6.44, 39.8], [4.48, 5.8, 39.8], [3.21, 6.12, 38.98], [2.07, 3.84, 38.98], [-0.8, 9.56, 38.05], [2.66, 4.97, 38.05], [1.5, 5.55, 37.17], [3.78, 4.41, 37.16], [2.07, 6.7, 36.26], [4.35, 5.55, 36.26], [3.21, 6.12, 35.36], [2.07, 3.84, 35.36], [-0.78, 9.55, 34.46], [2.64, 4.98, 34.46], [1.5, 5.55, 33.55], [3.78, 4.41, 33.55], [-2.49, 8.98, 32.65], [4.35, 5.55, 32.65], [3.21, 6.12, 31.75], [2.07, 3.84, 31.75], [-0.78, 9.55, 30.84], [2.64, 4.98, 30.84], [1.5, 5.56, 29.96], [3.78, 4.4, 29.95], [-2.53, 8.97, 29.04], [4.34, 5.55, 29.07], [3.21, 6.1, 28.21], [2.03, 3.83, 28.16], [-1.1, 9.7, 27.32], [2.55, 4.98, 27.28], [3.64, 4.44, 26.31], [-1.92, 4.41, 40.76], [-1.48, 5.3, 39.8], [1.06, 4.66, 39.8], [-0.21, 4.98, 38.98], [-1.35, 2.7, 38.98], [1.48, 2.71, 38.05], [-0.76, 3.83, 38.05], [-1.92, 4.41, 37.17], [0.36, 3.27, 37.16], [-1.35, 5.55, 36.26], [0.93, 4.41, 36.26], [-0.21, 4.98, 35.36], [-1.35, 2.7, 35.36], [1.5, 2.7, 34.46], [-0.78, 3.84, 34.46], [-1.92, 4.41, 33.55], [0.36, 3.27, 33.55], [-0.21, 2.13, 32.65], [0.93, 4.41, 32.65], [-0.21, 4.98, 31.75], [-1.35, 2.7, 31.75], [1.5, 2.7, 30.84], [-0.78, 3.84, 30.84], [-1.92, 4.42, 29.95], [0.36, 3.27, 29.95], [-0.2, 2.12, 29.04], [0.92, 4.43, 29.05], [-0.2, 5.05, 28.16], [-1.33, 2.7, 28.19], [1.4, 2.7, 27.2], [-0.68, 3.96, 27.28], [0.3, 3.33, 26.32]], "largest_force_eV_per_A": 0.093}, "notes_on_the_results": {"warnings": ["Alone, the slab of CoAl₂O₄ has states deep in its gap, as a face that isn't fully reconstructed does. Its bare levels, the dipole and the work may therefore be far from a real surface's, and so may the line-up where the crystals hardly bond.", "The slab of BN carries a field, by which its levels are put 0.12 eV higher at the interface than in its middle. The values are less sure for that.", "Alone, the slab of BN has states deep in its gap, as a face that isn't fully reconstructed does. Its bare levels, the dipole and the work may therefore be far from a real surface's, and so may the line-up where the crystals hardly bond.", "The joined cell has rearranged, moving an atom of O in CoAl₂O₄ by 3.2 Å, and another search could end elsewhere.", "The crystals have begun to react or mix, and the values include that. These atoms have lost at least half of their shortest bonds to their own crystal, and are bonded to the other: 2 O of CoAl₂O₄ (from Al to B).", "Alone, the slab of CoAl₂O₄ has rearranged, moving an atom of O by 2.9 Å. Its bare levels are that slab's, and the work is measured against it."]}, "run_times": ["structure search with the learned potential PET-MAD and D3 (286 atoms): 1,513 s on 16 vCPUs (Intel Xeon).", "r²SCAN+rVV10 potentials and edges of a bulk crystal in our DFT code, 2 runs (2 to 14 atoms): 5 to 10 s each on 16 vCPUs (AMD EPYC).", "HSE06 band edges of a bulk crystal in our DFT code, 2 runs (2 to 14 atoms): 6 to 35 s each on 16 vCPUs (AMD EPYC).", "r²SCAN+rVV10 relaxation of a slab in our DFT code, 10 runs (126 to 286 atoms): 195 to 3,907 s each on 16 vCPUs (AMD EPYC, Intel Xeon).", "r²SCAN+rVV10 single point of a slab in our DFT code, 3 runs (286 atoms): 731 to 1,116 s each on 60 vCPUs (Intel Xeon).", "r²SCAN+rVV10 single point of a slab in our DFT code, 4 runs (126 to 160 atoms): 61 to 365 s each on 16 vCPUs (AMD EPYC, Intel Xeon)."]}